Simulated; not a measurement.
{"series": "Light impurities in PtAl₂, at Al vacancies", "what_changes": "the guest", "about": "These values are gathered from the members' own records, and the series may have further members that aren't given here. A pair of members is compared in the methods that have both. The methods disagree on it if two put it in opposite orders, each by more than any stated margin, and it's otherwise too close to tell if one is within that margin. Signs are counted likewise. A percentage is null where the mean size is within the margin. Agreement between methods doesn't show that they're right.", "quantities": [{"quantity": "the static solution energy from the guest's element, with the removed atom going to its own pure element, in eV", "methods_and_checks": ["Calculated in VASP, in an ideal crystal, at r²SCAN's structures, which began from learned potentials' searches. The other methods are single points. We found no sound measurement for this sort of guest and host, so these values are unchecked."], "members": [{"member": "H", "note": "The guest's element is taken as H₂ gas.", "r²SCAN": 2.49, "r²SCAN+rVV10": 2.52, "PBEsol": 2.38, "RPBE": 2.32}, {"member": "B", "note": "The guest's element is taken as α-rhombohedral B. In the lowest interstitial at least one of the host's atoms has left its own site, which may take a high barrier. The values assume that such an atom stays near, though it may go off altogether and leave the guest with a vacancy. By the quicker settings, the guest in the undisturbed crystal lies about 1.2 eV higher, and would have a higher solution energy, a stronger binding to vacancies and perhaps a lower barrier, by up to that much. Its own record lists a doubt.", "r²SCAN": 2.82, "r²SCAN+rVV10": 2.81, "PBEsol": 2.73, "RPBE": 2.64}, {"member": "C", "note": "The guest's element is taken as diamond, which is not its standard state. In the lowest interstitial at least one of the host's atoms has left its own site, which may take a high barrier. The values assume that such an atom stays near, though it may go off altogether and leave the guest with a vacancy. By the quicker settings, the guest in the undisturbed crystal lies about 0.7 eV higher, and would have a higher solution energy, a stronger binding to vacancies and perhaps a lower barrier, by up to that much. That vacancy isn't a plain one: with the guest a host atom leaves its site. Its own record lists a doubt.", "r²SCAN": 4.09, "r²SCAN+rVV10": 4.09, "PBEsol": 4.08, "RPBE": 3.77}, {"member": "N", "note": "The guest's element is taken as N₂ gas. In the lowest interstitial at least one of the host's atoms has left its own site, which may take a high barrier. The values assume that such an atom stays near, though it may go off altogether and leave the guest with a vacancy. By the quicker settings, the guest in the undisturbed crystal lies about 1.0 eV higher, and would have a higher solution energy, a stronger binding to vacancies and perhaps a lower barrier, by up to that much. That vacancy isn't a plain one: with the guest a host atom takes another element's site. The guest is hardly bound, or repelled, at the places tried near that vacancy, and one further off may bind it more. Its own record lists a doubt.", "r²SCAN": 2.7, "r²SCAN+rVV10": 2.56, "PBEsol": 2.46, "RPBE": 2.79}, {"member": "O", "note": "The guest's element is taken as O₂ gas. In the lowest interstitial at least one of the host's atoms has left its own site, which may take a high barrier. The values assume that such an atom stays near, though it may go off altogether and leave the guest with a vacancy. By the quicker settings, the guest in the undisturbed crystal lies about 0.7 eV higher, and would have a higher solution energy, a stronger binding to vacancies and perhaps a lower barrier, by up to that much. That vacancy isn't a plain one: with the guest a host atom takes another element's site. Its own record lists a doubt.", "r²SCAN": -0.21, "r²SCAN+rVV10": -0.3, "PBEsol": -0.21, "RPBE": 0.01}, {"member": "F", "note": "The guest's element is taken as F₂ gas. In the lowest interstitial at least one of the host's atoms has left its own site, which may take a high barrier. The values assume that such an atom stays near, though it may go off altogether and leave the guest with a vacancy. By the quicker settings, the guest in the undisturbed crystal lies about 0.6 eV higher, and would have a higher solution energy, a stronger binding to vacancies and perhaps a lower barrier, by up to that much. That vacancy isn't a plain one: with the guest a host atom takes another element's site. Its own record lists a doubt.", "r²SCAN": -0.37, "r²SCAN+rVV10": -0.4, "PBEsol": -0.18, "RPBE": -0.15}, {"member": "P", "note": "The guest's element is taken as P₂ gas, which is not its standard state. In the lowest interstitial at least one of the host's atoms has left its own site, which may take a high barrier. The values assume that such an atom stays near, though it may go off altogether and leave the guest with a vacancy. By the quicker settings, the guest in the undisturbed crystal lies about 2.0 eV higher, and would have a higher solution energy, a stronger binding to vacancies and perhaps a lower barrier, by up to that much. Its own record lists a doubt.", "r²SCAN": -0.07, "r²SCAN+rVV10": -0.28, "PBEsol": -0.45, "RPBE": 0.2}, {"member": "S", "note": "The guest's element is taken as S₂ gas, which is not its standard state. In the lowest interstitial at least one of the host's atoms has left its own site, which may take a high barrier. The values assume that such an atom stays near, though it may go off altogether and leave the guest with a vacancy. By the quicker settings, the guest in the undisturbed crystal lies about 2.3 eV higher, and would have a higher solution energy, a stronger binding to vacancies and perhaps a lower barrier, by up to that much. Its own record lists a doubt.", "r²SCAN": 0.94, "r²SCAN+rVV10": 0.76, "PBEsol": 0.51, "RPBE": 1.07}, {"member": "Cl", "note": "The guest's element is taken as Cl₂ gas. In the lowest interstitial at least one of the host's atoms has left its own site, which may take a high barrier. The values assume that such an atom stays near, though it may go off altogether and leave the guest with a vacancy. By the quicker settings, the guest in the undisturbed crystal lies about 2.8 eV higher, and would have a higher solution energy, a stronger binding to vacancies and perhaps a lower barrier, by up to that much. Its own record lists a doubt.", "r²SCAN": 2.18, "r²SCAN+rVV10": 2.05, "PBEsol": 1.96, "RPBE": 2.26}, {"member": "Ar", "note": "The guest's element is taken as Ar gas. In the lowest interstitial at least one of the host's atoms has left its own site, which may take a high barrier. The values assume that such an atom stays near, though it may go off altogether and leave the guest with a vacancy. By the quicker settings, the guest in the undisturbed crystal lies about 2.3 eV higher, and would have a higher solution energy, a stronger binding to vacancies and perhaps a lower barrier, by up to that much. Its own record lists a doubt.", "r²SCAN": 5.99, "r²SCAN+rVV10": 5.9, "PBEsol": 5.68, "RPBE": 5.9}, {"member": "Br", "note": "The guest's element is taken as Br₂ gas, which is not its standard state. In the lowest interstitial at least one of the host's atoms has left its own site, which may take a high barrier. The values assume that such an atom stays near, though it may go off altogether and leave the guest with a vacancy. By the quicker settings, the guest in the undisturbed crystal lies about 3.3 eV higher, and would have a higher solution energy, a stronger binding to vacancies and perhaps a lower barrier, by up to that much. Its own record lists a doubt.", "r²SCAN": 2.57, "r²SCAN+rVV10": 2.41, "PBEsol": 2.16, "RPBE": 2.59}, {"member": "I", "note": "The guest's element is taken as I₂ gas, which is not its standard state. In the lowest interstitial at least one of the host's atoms has left its own site, which may take a high barrier. The values assume that such an atom stays near, though it may go off altogether and leave the guest with a vacancy. By the quicker settings, the guest in the undisturbed crystal lies about 3.6 eV higher, and would have a higher solution energy, a stronger binding to vacancies and perhaps a lower barrier, by up to that much. Its own record lists a doubt.", "r²SCAN": 3.11, "r²SCAN+rVV10": 2.89, "PBEsol": 2.53, "RPBE": 3.1}], "agreement": {"margin": 0.03, "all methods": {"on_each_member's_sign": {"agree": 10, "disagree": 1, "too_close_to_tell": 1}, "on_each_pair's_order": {"agree": 60, "disagree": 5, "too_close_to_tell": 1}}, "r²SCAN+rVV10 against r²SCAN": {"on_each_member's_sign": {"agree": 12, "disagree": 0}, "on_each_pair's_order": {"agree": 64, "disagree": 1, "too_close_to_tell": 1}, "mean_difference": -0.102, "mean_absolute_difference_as_percent_of_the_mean_size": 4.7, "mean_absolute_difference_in_changes_between_members_as_percent_of_their_mean_size": 4.7}, "PBEsol against r²SCAN": {"on_each_member's_sign": {"agree": 12, "disagree": 0}, "on_each_pair's_order": {"agree": 61, "disagree": 4, "too_close_to_tell": 1}, "mean_difference": -0.216, "mean_absolute_difference_as_percent_of_the_mean_size": 10.8, "mean_absolute_difference_in_changes_between_members_as_percent_of_their_mean_size": 12.1}, "RPBE against r²SCAN": {"on_each_member's_sign": {"agree": 10, "disagree": 1, "too_close_to_tell": 1}, "on_each_pair's_order": {"agree": 65, "disagree": 1}, "mean_difference": 0.0217, "mean_absolute_difference_as_percent_of_the_mean_size": 6.5, "mean_absolute_difference_in_changes_between_members_as_percent_of_their_mean_size": 10.1}}}, {"quantity": "the static binding energy of an interstitial guest to the vacancy, positive where they attract, in eV", "methods_and_checks": ["Calculated in VASP, in an ideal crystal, at r²SCAN's structures, which began from learned potentials' searches. The other methods are single points. We found no sound measurement for this sort of guest and host, so these values are unchecked."], "members": [{"member": "H", "r²SCAN": 0.6, "r²SCAN+rVV10": 0.61, "PBEsol": 0.55, "RPBE": 0.51}, {"member": "B", "note": "In the lowest interstitial at least one of the host's atoms has left its own site, which may take a high barrier. The values assume that such an atom stays near, though it may go off altogether and leave the guest with a vacancy. By the quicker settings, the guest in the undisturbed crystal lies about 1.2 eV higher, and would have a higher solution energy, a stronger binding to vacancies and perhaps a lower barrier, by up to that much. Its own record lists a doubt.", "r²SCAN": 1.06, "r²SCAN+rVV10": 1.04, "PBEsol": 1.0, "RPBE": 0.91}, {"member": "C", "note": "In the lowest interstitial at least one of the host's atoms has left its own site, which may take a high barrier. The values assume that such an atom stays near, though it may go off altogether and leave the guest with a vacancy. By the quicker settings, the guest in the undisturbed crystal lies about 0.7 eV higher, and would have a higher solution energy, a stronger binding to vacancies and perhaps a lower barrier, by up to that much. That vacancy isn't a plain one: with the guest a host atom leaves its site. Its own record lists a doubt.", "r²SCAN": 0.57, "r²SCAN+rVV10": 0.57, "PBEsol": 0.54, "RPBE": 0.56}, {"member": "N", "note": "In the lowest interstitial at least one of the host's atoms has left its own site, which may take a high barrier. The values assume that such an atom stays near, though it may go off altogether and leave the guest with a vacancy. By the quicker settings, the guest in the undisturbed crystal lies about 1.0 eV higher, and would have a higher solution energy, a stronger binding to vacancies and perhaps a lower barrier, by up to that much. That vacancy isn't a plain one: with the guest a host atom takes another element's site. The guest is hardly bound, or repelled, at the places tried near that vacancy, and one further off may bind it more. Its own record lists a doubt.", "r²SCAN": 0.03, "r²SCAN+rVV10": 0.09, "PBEsol": 0.23, "RPBE": 0.16}, {"member": "O", "note": "In the lowest interstitial at least one of the host's atoms has left its own site, which may take a high barrier. The values assume that such an atom stays near, though it may go off altogether and leave the guest with a vacancy. By the quicker settings, the guest in the undisturbed crystal lies about 0.7 eV higher, and would have a higher solution energy, a stronger binding to vacancies and perhaps a lower barrier, by up to that much. That vacancy isn't a plain one: with the guest a host atom takes another element's site. Its own record lists a doubt.", "r²SCAN": 0.29, "r²SCAN+rVV10": 0.34, "PBEsol": 0.38, "RPBE": 0.32}, {"member": "F", "note": "In the lowest interstitial at least one of the host's atoms has left its own site, which may take a high barrier. The values assume that such an atom stays near, though it may go off altogether and leave the guest with a vacancy. By the quicker settings, the guest in the undisturbed crystal lies about 0.6 eV higher, and would have a higher solution energy, a stronger binding to vacancies and perhaps a lower barrier, by up to that much. That vacancy isn't a plain one: with the guest a host atom takes another element's site. Its own record lists a doubt.", "r²SCAN": 0.38, "r²SCAN+rVV10": 0.44, "PBEsol": 0.44, "RPBE": 0.37}, {"member": "P", "note": "In the lowest interstitial at least one of the host's atoms has left its own site, which may take a high barrier. The values assume that such an atom stays near, though it may go off altogether and leave the guest with a vacancy. By the quicker settings, the guest in the undisturbed crystal lies about 2.0 eV higher, and would have a higher solution energy, a stronger binding to vacancies and perhaps a lower barrier, by up to that much. Its own record lists a doubt.", "r²SCAN": 1.59, "r²SCAN+rVV10": 1.61, "PBEsol": 1.61, "RPBE": 1.38}, {"member": "S", "note": "In the lowest interstitial at least one of the host's atoms has left its own site, which may take a high barrier. The values assume that such an atom stays near, though it may go off altogether and leave the guest with a vacancy. By the quicker settings, the guest in the undisturbed crystal lies about 2.3 eV higher, and would have a higher solution energy, a stronger binding to vacancies and perhaps a lower barrier, by up to that much. Its own record lists a doubt.", "r²SCAN": 0.7, "r²SCAN+rVV10": 0.73, "PBEsol": 0.81, "RPBE": 0.64}, {"member": "Cl", "note": "In the lowest interstitial at least one of the host's atoms has left its own site, which may take a high barrier. The values assume that such an atom stays near, though it may go off altogether and leave the guest with a vacancy. By the quicker settings, the guest in the undisturbed crystal lies about 2.8 eV higher, and would have a higher solution energy, a stronger binding to vacancies and perhaps a lower barrier, by up to that much. Its own record lists a doubt.", "r²SCAN": 0.63, "r²SCAN+rVV10": 0.67, "PBEsol": 0.76, "RPBE": 0.63}, {"member": "Ar", "note": "In the lowest interstitial at least one of the host's atoms has left its own site, which may take a high barrier. The values assume that such an atom stays near, though it may go off altogether and leave the guest with a vacancy. By the quicker settings, the guest in the undisturbed crystal lies about 2.3 eV higher, and would have a higher solution energy, a stronger binding to vacancies and perhaps a lower barrier, by up to that much. Its own record lists a doubt.", "r²SCAN+rVV10": 1.21, "PBEsol": 1.26, "RPBE": 1.04}, {"member": "Br", "note": "In the lowest interstitial at least one of the host's atoms has left its own site, which may take a high barrier. The values assume that such an atom stays near, though it may go off altogether and leave the guest with a vacancy. By the quicker settings, the guest in the undisturbed crystal lies about 3.3 eV higher, and would have a higher solution energy, a stronger binding to vacancies and perhaps a lower barrier, by up to that much. Its own record lists a doubt.", "r²SCAN": 0.95, "r²SCAN+rVV10": 1.0, "PBEsol": 1.12, "RPBE": 0.94}, {"member": "I", "note": "In the lowest interstitial at least one of the host's atoms has left its own site, which may take a high barrier. The values assume that such an atom stays near, though it may go off altogether and leave the guest with a vacancy. By the quicker settings, the guest in the undisturbed crystal lies about 3.6 eV higher, and would have a higher solution energy, a stronger binding to vacancies and perhaps a lower barrier, by up to that much. Its own record lists a doubt.", "r²SCAN": 1.59, "r²SCAN+rVV10": 1.64, "PBEsol": 1.69, "RPBE": 1.43}]}]}